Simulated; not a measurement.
{"formula": "BaAuSF", "space_group": "Cmme", "property": "elastic stiffness", "method": {"name": "r²SCAN, from the stresses under strains of about 1% with the atoms relaxed, at 0 K", "program": "dft", "known_error": "In our tests of r²SCAN on semiconductors and insulators without moments, the bulk modulus was typically 6% from the measured one (167 crystals), and the shear modulus 4%, mostly too high (57)."}, "notes": ["The constants are the independent ones, in Voigt's notation, with x along a and y in the plane of a and b.", "The first three moduli are a polycrystal's, as Hill's means of Reuss's and Voigt's bounds, and they give the sound speeds and the Debye temperature. The hydrostatic bulk modulus is a single crystal's, in the limit of zero pressure. The minimum conductivity is Cahill's estimate of what vibrations alone would carry in the same solid fully disordered, at high temperature, and isn't the crystal's.", "An elastically stable crystal can still have unstable vibrations.", "The values leave out spin–orbit coupling.", "The remaining notes are on the crystal's structure and ground state.", "In our tests on compounds of Rh, Ir, Pd, Pt or Au with oxygen or a halogen, the gap in r²SCAN was typically 30 to 50% narrower than HSE06's, which may itself be too wide.", "With spin–orbit coupling a gap in r²SCAN is usually too narrow, so it needn't be nearer the real one than the gap without."], "structure": {"cell": {"a": 6.247, "b": 6.217, "c": 9.185}, "sites": [["Ba", "4g", 0, 0.25, 0.3389], ["Au", "4e", 0.25, 0.25, 0], ["S", "4g", 0, 0.25, 0.8078], ["F", "4b", 0.25, 0, 0.5]], "relaxed_in": "r²SCAN", "starting_structure": "a guess, made by putting other elements into another crystal's structure, and relaxing or resizing it with learned potentials"}, "values": {"bulk_modulus_GPa": 52.8, "shear_modulus_GPa": 19.9, "young_modulus_GPa": 52.9, "poisson_ratio": 0.33, "elastically_stable": true, "elastic_constants_GPa": {"C11": 77.1, "C12": 34.1, "C13": 56.0, "C22": 75.1, "C23": 34.0, "C33": 78.9, "C44": 12.5, "C55": 37.4, "C66": 24.1}, "density_g_per_cm3": 7.18, "hydrostatic_bulk_modulus_GPa": 52.4, "bulk_modulus_bounds_GPa": [52.4, 53.3], "shear_modulus_bounds_GPa": [17.8, 21.9], "universal_anisotropy_index": 1.2, "bulk_over_shear_modulus": 2.66, "young_moduli_along_x_y_z_GPa": [35.7, 57.8, 36.8], "linear_compressibilities_along_x_y_z_per_TPa": [5.5, 8.51, 5.1], "longitudinal_sound_speed_km_per_s": 3.32, "transverse_sound_speed_km_per_s": 1.66, "mean_sound_speed_km_per_s": 1.87, "debye_temperature_K": 197, "minimum_lattice_thermal_conductivity_W_per_m_K": 0.47}, "ground_state": {"method": "r²SCAN", "program": "dft", "energy_above_hull_meV_per_atom": 0, "magnetic_order": "none"}, "run_times": {"this_property": ["r²SCAN relaxation in a fixed cell for the elastic constants, 6 runs (8 atoms, 100 k-points): from 8 s to 11 s (both of those: 4 steps) on 16 vCPUs (AMD EPYC), summing to 56 s.", "r²SCAN relaxation in a fixed cell for the elastic constants (8 atoms, 100 k-points, 2 steps): 10 s on 4 vCPUs (AMD EPYC).", "Together these used 16 vCPU-minutes."]}}